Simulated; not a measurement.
{"material": "Pm-3m Ti₃AlN(110) on F-43m ZnSe(110)", "family": "metals on semiconductors and insulators", "design": {"substrate": "ZnSe", "film": "Ti3AlN", "fit": 1}, "method": "One abrupt interface between two stoichiometric slabs in vacuum, at 0 K, with the film strained to the substrate. Indices are on the axes of each space group's standard setting. Each crystal was relaxed beforehand in r²SCAN+rVV10 in VASP. The learned potential PET-MAD ranked its faces and endings, and with D3 chose the arrangement, and but for magnetic metals and some other magnets set the film's thinning and inner displacements and each slab's far face, which DFT holds as they are. r²SCAN+rVV10 in our DFT code (PAW, 480 eV, dipole correction) relaxed up to 6 Å on each side of the interface, and the same atoms of each slab alone, for up to three pairs of endings. The values are those of the pair with the highest work of separation less the cost of its two cuts, which is the potential's less what the bare slabs gain in DFT. Band edges are those of the unstrained bulk crystals in HSE06, plus any spin–orbit shift from r²SCAN in VASP, lined up by the atoms' potentials in each slab's middle, and followed to the interface along any field there.", "check_against_measurements": {"summary": "The barriers were compared with published measurements on 249 pairs, whatever face was measured and with a pair's two barriers related by its measured gap, and were 0.45 eV off for electrons and 0.53 for holes (root mean square), with the largest misses on wide gaps. Their differences between two substrates under one metal beat predicting none, though for electrons only narrowly without the gaps of over 5 eV, but those between two metals on one substrate didn't: they were 0.44 eV off against 0.38, though 70% of those measured at 0.2 eV or more had the right sign. The works were compared with those of 62 pairs, mostly from liquid drops on ceramics or glass and then raised by 28% (the median by which the solid metals' calculated surface energies exceed their liquids' measured surface tensions), and were 0.76 J/m² too high on average, most of all on nitrides, SiC and diamond, and their differences were worse than predicting none (1.04 against 0.54 J/m²). The dipole is unchecked. Where two metals' barriers were calculated to differ by 0.65 eV or more, the measured difference was typically a third of that, so a ranking of metals is the calculation's, and may not hold in real contacts. The 25 electron barriers that were calculated at 0.6 eV or less, with 1.5 eV or more for holes, were 0.5 eV too low on average. About a fifth of the library was added after this comparison: most of its magnets, ordered alloys and semimetals, every crystal of over 24 atoms, and those with Pr, Nd or a noble gas. Eleven electron barriers with those metals, seven of them Cr's, were then 0.77 eV off, or 0.43 without Cr on BN, which was 2.2 eV too low. Three more were stopped unfinished.", "properties": {"electron barrier": {"bar": "missed, with an error in a change of substrate of 0.63 eV, against a bar of 0.40 and 1.31 for predicting no change", "least_change_taken_as_resolved": "0.65 eV"}, "hole barrier": {"bar": "missed, with an error in a change of substrate of 0.80 eV, against a bar of 0.40 and 1.71 for predicting no change", "least_change_taken_as_resolved": "0.8 eV"}}, "failed": {"a barrier's change between two metals on one substrate": "an error of 0.44 eV, against a bar of 0.40 and 0.38 for predicting no change", "work of separation": "an error in a change of 1.04 J/m², against a bar of 0.45 and 0.54 for predicting no change"}}, "known_limit": "Against measurements of liquid metals on crystals with a gap, this method's works of separation did worse than predicting no change. They are those of ideal, clean faces, and can be many times the measured ones, above all on diamond, SiC and nitrides. Our DFT code often warns that a k-mesh, which is shifted off Γ, lacks the crystal's symmetry. For 107 bulk crystals with that warning, the HSE06 gaps were within 0.1 eV of VASP's. Its effect on the slabs is untested.", "warnings": ["Nothing tests whether the two crystals would react, or whether this interface could be grown. Other faces, endings or oxygen contents can give very different values."], "substrate": {"formula": "ZnSe", "space_group": "F-43m", "lattice_lengths_A": [5.645, 5.645, 5.645], "face": "(110)", "cells_in_the_ending": 1, "outer_planes_before_relaxing": "ZnSe, ZnSe at 2.0 Å", "hse06_gap_eV": 2.34, "r2scan_rvv10_gap_without_spin_orbit_coupling_eV": 1.87, "spin_orbit_coupling_included": true, "bare_ionisation_energy_eV": 6.18, "bare_electron_affinity_eV": 3.84}, "film": {"formula": "Ti3AlN", "space_group": "Pm-3m", "lattice_lengths_A": [4.11, 4.11, 4.11], "face": "(110)", "cells_in_the_ending": 1, "outer_planes_before_relaxing": "Ti₂, TiAlN at 1.5 Å, Ti₂ at 2.9 Å", "note": "The lattice lengths are the unstrained crystal's, and the bare levels the strained film's.", "bare_work_function_eV": 3.54}, "fit": "1 cell of Ti₃AlN(110) on 1 of ZnSe(110), with [001] along [1-10], in 22.5 Å² and 40 atoms; the film is strained by −2.9% and −2.9% in the plane and +3.0% along its normal", "values": {"electron_barrier_eV": 0.85, "hole_barrier_eV": 1.49, "work_of_separation_J_per_m2": 2.65, "shortest_distance_across_A": 2.44, "interface_dipole_eV": -1.14}, "standard_errors": {}, "definitions": {"electron_barrier_eV": "The substrate's conduction edge less the Fermi level.", "hole_barrier_eV": "The Fermi level less the substrate's valence edge.", "work_of_separation_J_per_m2": "The energy to part the interface into two relaxed slabs, with the film still strained.", "shortest_distance_across_A": "The shortest distance between an atom of the substrate and one of the film.", "interface_dipole_eV": "How far joining raises the film's levels against the substrate's, from where a common vacuum level puts them."}, "search": ["the learned potential PET-MAD, with D3's dispersion, relaxed 32 placings of 3 pairs of endings, and has a work of separation of 2.62 J/m² for this one", "ZnSe ends, before relaxing and in one cell of its face, in ZnSe, ZnSe at 2.0 Å", "Ti₃AlN ends, before relaxing and in one cell of its face, in Ti₂, TiAlN at 1.5 Å, Ti₂ at 2.9 Å"], "other_endings": ["in the same DFT with Ti₃AlN ending in Ti, TiAlN at 1.5 Å, Ti₂ at 2.9 Å, which ranks 0.68 J/m² behind: electron barrier 0.60 eV, hole barrier 1.74 eV, dipole −1.41 eV and work of separation 1.99 J/m² (its joined cell's furthest atom, of Zn, moved 0.85 Å)", "in the same DFT with Ti₃AlN ending in TiAlN, Ti₂ at 1.5 Å, TiAlN at 2.9 Å, which ranks 1.40 J/m² behind: electron barrier 0.70 eV, hole barrier 1.64 eV, dipole −0.98 eV and work of separation 1.27 J/m² (its joined cell's furthest atom, of Zn, moved 0.44 Å)"], "bonding": "shortest distance across 2.44 Å (Ti–Se, the film's atom first); contacts within 1.17 times their covalent radii and 0.7 Å of both atoms' shortest: Ti–Se 8.9 per nm² at 2.44–2.52 Å, Ti–Zn 22.2 per nm² at 2.77–2.88 Å", "structure": {"cell_A": [[3.991, 0.0, 0.0], [0.0, 5.645, 0.0], [0.0, 0.0, 44.8]], "symbols": "Zn Se Zn Se Zn Se Zn Se Zn Se Zn Se Zn Se Zn Se Zn Se Zn Se Ti Al N Ti Ti Ti Al N Ti Ti Ti Al N Ti Ti Ti Al N Ti Ti", "substrate_atoms": 20, "positions_from_the_learned_potential_A": [[1.99, 3.24, 7.72], [3.99, 4.36, 7.09], [0.0, 5.63, 9.16], [2.0, 1.41, 9.26], [2.0, 2.83, 11.26], [0.0, 4.25, 11.22], [0.0, 0.0, 13.23], [2.0, 1.41, 13.23], [2.0, 2.82, 15.22], [0.0, 4.23, 15.22], [0.0, 0.0, 17.22], [2.0, 1.41, 17.22], [2.0, 2.82, 19.22], [0.0, 4.23, 19.22], [0.0, 5.63, 21.22], [2.0, 1.38, 21.18], [2.0, 2.86, 23.06], [0.0, 4.23, 23.24], [0.0, 4.76, 25.69], [2.0, 1.49, 25.11], [0.01, 1.61, 37.71], [0.01, 4.44, 37.32], [2.01, 1.62, 37.46], [2.0, 3.05, 36.08], [2.0, 0.18, 36.08], [0.0, 4.43, 34.46], [0.01, 1.61, 34.53], [2.0, 4.44, 34.54], [2.01, 0.2, 33.04], [2.01, 3.03, 33.04], [0.0, 1.59, 31.58], [0.01, 4.41, 31.54], [2.0, 1.62, 31.55], [2.0, 2.97, 30.01], [2.0, 0.16, 30.11], [0.0, 4.48, 28.51], [0.0, 1.66, 28.6], [2.0, 4.45, 28.57], [2.0, 0.34, 27.21], [2.01, 3.17, 27.02]], "relaxed_positions_A": [[1.99, 3.24, 7.72], [3.99, 4.36, 7.09], [0.0, 5.63, 9.16], [2.0, 1.41, 9.26], [2.0, 2.83, 11.26], [0.0, 4.25, 11.22], [0.0, 0.0, 13.23], [2.0, 1.41, 13.23], [2.0, 2.82, 15.22], [0.0, 4.23, 15.22], [0.0, 0.0, 17.22], [2.0, 1.41, 17.22], [2.0, 2.82, 19.22], [0.0, 4.23, 19.22], [0.0, 5.64, 21.23], [2.0, 1.4, 21.18], [2.0, 2.89, 23.08], [0.0, 4.26, 23.26], [0.0, 4.83, 25.7], [2.0, 1.45, 25.09], [0.0, 1.64, 37.72], [0.0, 4.46, 37.33], [2.0, 1.64, 37.47], [2.0, 3.08, 36.09], [2.0, 0.2, 36.1], [-0.0, 4.46, 34.48], [0.0, 1.64, 34.54], [2.0, 4.47, 34.56], [2.0, 0.23, 33.05], [2.0, 3.05, 33.06], [0.01, 1.57, 31.57], [0.0, 4.4, 31.54], [2.0, 1.61, 31.54], [2.0, 2.9, 29.97], [2.0, 0.08, 30.13], [0.0, 4.41, 28.5], [0.0, 1.6, 28.6], [2.0, 4.4, 28.55], [2.0, 0.32, 27.26], [2.0, 3.17, 26.94]], "largest_force_eV_per_A": 0.042}, "run_times": ["structure search with the learned potential PET-MAD and D3 (40 atoms): 99 s on 16 vCPUs (Intel Xeon).", "r²SCAN+rVV10 potentials and edges of a bulk crystal in our DFT code (2 atoms): 5 s on 16 vCPUs (Intel Xeon).", "HSE06 band edges of a bulk crystal in our DFT code (2 atoms): 6 s on 16 vCPUs (AMD EPYC).", "r²SCAN+rVV10 relaxation of a slab in our DFT code, 7 runs (20 to 40 atoms): 18 to 134 s each on 16 vCPUs (AMD EPYC, Intel Xeon).", "r²SCAN+rVV10 single point of a slab in our DFT code, 7 runs (20 to 40 atoms): 24 to 148 s each on 16 vCPUs (AMD EPYC, Intel Xeon)."]}